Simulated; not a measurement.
{"series": "Ordered monolayers: R = undec-10-enyl; bare Ni(111); 3.85 molecules per nm²", "what_changes": "the head", "about": "These values are gathered from the members' own records, and the series may have further members that aren't given here. A pair of members is compared in the methods that have both. The methods disagree on it if two put it in opposite orders, each by more than any stated margin, and it's otherwise too close to tell if one is within that margin. Signs are counted likewise. A percentage is null where the mean size is within the margin. Agreement between methods doesn't show that they're right.", "quantities": [{"quantity": "the energy of the equation, per molecule, in eV", "methods_and_checks": ["Plane-wave PAW DFT in VASP 6.6.1, at 0 K with no vibrations. rev-vdW-DF2 relaxed the structures, and r²SCAN+rVV10, optB88-vdW and BEEF-vdW are single points on those. These calculations missed our marks against measured monolayers, as their changes of work function are off by 69 to 87%, mostly too negative, and their energies are unchecked. A second, harder search of 55 random layers found a packing over 0.1 eV lower for 3 of them, by up to 0.3 eV (16%). It moved their changes of work function, which depend strongly on the packing, by about 0.14 eV (12%) on average, and by up to 1.6 eV."], "members": [{"member": "R–COOH → RCOO* + ½ H₂", "rev-vdW-DF2": -1.7, "r²SCAN+rVV10": -2.03, "optB88-vdW": -2.16, "BEEF-vdW": -1.36}, {"member": "R–PO(OH)₂ → RPO₃H* + ½ H₂", "rev-vdW-DF2": -2.2, "r²SCAN+rVV10": -2.63, "optB88-vdW": -2.7, "BEEF-vdW": -1.61}, {"member": "R–SH → RS* + ½ H₂", "rev-vdW-DF2": -2.47, "r²SCAN+rVV10": -2.67, "optB88-vdW": -2.78, "BEEF-vdW": -1.65}], "agreement": {"margin": 0.1, "all methods": {"on_each_member's_sign": {"agree": 3, "disagree": 0}, "on_each_pair's_order": {"agree": 2, "disagree": 0, "too_close_to_tell": 1}}, "r²SCAN+rVV10 against rev-vdW-DF2": {"on_each_member's_sign": {"agree": 3, "disagree": 0}, "on_each_pair's_order": {"agree": 2, "disagree": 0, "too_close_to_tell": 1}, "mean_difference": -0.32, "mean_absolute_difference_as_percent_of_the_mean_size": 15.1, "mean_absolute_difference_in_changes_between_members_as_percent_of_their_mean_size": 29.9}, "optB88-vdW against rev-vdW-DF2": {"on_each_member's_sign": {"agree": 3, "disagree": 0}, "on_each_pair's_order": {"agree": 2, "disagree": 0, "too_close_to_tell": 1}, "mean_difference": -0.423, "mean_absolute_difference_as_percent_of_the_mean_size": 19.9, "mean_absolute_difference_in_changes_between_members_as_percent_of_their_mean_size": 24.7}, "BEEF-vdW against rev-vdW-DF2": {"on_each_member's_sign": {"agree": 3, "disagree": 0}, "on_each_pair's_order": {"agree": 2, "disagree": 0, "too_close_to_tell": 1}, "mean_difference": 0.583, "mean_absolute_difference_as_percent_of_the_mean_size": 27.5, "mean_absolute_difference_in_changes_between_members_as_percent_of_their_mean_size": 62.3}}}, {"quantity": "the change of work function, in eV", "methods_and_checks": ["Plane-wave PAW DFT in VASP 6.6.1, at 0 K with no vibrations. rev-vdW-DF2 relaxed the structures, and r²SCAN+rVV10, optB88-vdW and BEEF-vdW are single points on those. These calculations missed our marks against measured monolayers, as their changes of work function are off by 69 to 87%, mostly too negative, and their energies are unchecked. A second, harder search of 55 random layers found a packing over 0.1 eV lower for 3 of them, by up to 0.3 eV (16%). It moved their changes of work function, which depend strongly on the packing, by about 0.14 eV (12%) on average, and by up to 1.6 eV."], "members": [{"member": "R–COOH → RCOO* + ½ H₂", "rev-vdW-DF2": -1.1, "r²SCAN+rVV10": -0.99, "optB88-vdW": -1.05, "BEEF-vdW": -0.93}, {"member": "R–PO(OH)₂ → RPO₃H* + ½ H₂", "rev-vdW-DF2": -0.87, "r²SCAN+rVV10": -0.79, "optB88-vdW": -0.83, "BEEF-vdW": -0.71}, {"member": "R–SH → RS* + ½ H₂", "rev-vdW-DF2": -1.11, "r²SCAN+rVV10": -1.02, "optB88-vdW": -1.07, "BEEF-vdW": -0.93}], "agreement": {"margin": 0.3, "all methods": {"on_each_member's_sign": {"agree": 3, "disagree": 0}, "on_each_pair's_order": {"agree": 0, "disagree": 0, "too_close_to_tell": 3}}, "r²SCAN+rVV10 against rev-vdW-DF2": {"on_each_member's_sign": {"agree": 3, "disagree": 0}, "on_each_pair's_order": {"agree": 0, "disagree": 0, "too_close_to_tell": 3}, "mean_difference": 0.0933, "mean_absolute_difference_as_percent_of_the_mean_size": 9.1, "mean_absolute_difference_in_changes_between_members_as_percent_of_their_mean_size": null}, "optB88-vdW against rev-vdW-DF2": {"on_each_member's_sign": {"agree": 3, "disagree": 0}, "on_each_pair's_order": {"agree": 0, "disagree": 0, "too_close_to_tell": 3}, "mean_difference": 0.0433, "mean_absolute_difference_as_percent_of_the_mean_size": 4.2, "mean_absolute_difference_in_changes_between_members_as_percent_of_their_mean_size": null}, "BEEF-vdW against rev-vdW-DF2": {"on_each_member's_sign": {"agree": 3, "disagree": 0}, "on_each_pair's_order": {"agree": 0, "disagree": 0, "too_close_to_tell": 3}, "mean_difference": 0.17, "mean_absolute_difference_as_percent_of_the_mean_size": 16.6, "mean_absolute_difference_in_changes_between_members_as_percent_of_their_mean_size": null}}}]}